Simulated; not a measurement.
{"property": "nucleation of a metal on a surface: a small cluster, flat against heaped", "metal": "Ir", "atoms": 6, "substrate": "bare TiC(100)", "series": ["Ir clusters on bare TiC(100), by the number of atoms", "Clusters of 6 atoms on bare TiC(100), by the metal", "Clusters of 6 Ir atoms, by the substrate"], "slab": "The slab was cut from the bulk crystal, with 4 atomic layers. The lowest 2 are held at the bulk's places. Its cell has 104 atoms. ", "method": "Plane-wave PAW DFT, with a dipole correction, a 3×3 k-mesh and 0.15 eV of Gaussian smearing, from which the energies are extrapolated to none. r²SCAN+rVV10 (cutoff 570 eV) chose the structures. RPBE (420 eV) and PBEsol (420 eV) relaxed those again wherever they give a value, with no wider search. All are on r²SCAN+rVV10's lattice. In the DFT code each final energy had a search for lower electronic states with collinear spins, which doesn't try every magnetic order. There is no spin–orbit, zero-point or thermal term, and no vibrations were calculated. The free atom is in each method's lowest state, which needn't be the real atom's.", "search": "The learned potentials PET-MAD-S v1.6.0 and PET-OMat-S v1.0.0 (with D3) and a third one relaxed 510 random, grown and altered starts, and any that split or came within 4.3 Å of its periodic image was dropped. r²SCAN+rVV10 at 450 eV on a 2×2 k-mesh shifted off Γ began to relax 18 of their low structures, and went on with 3, of which 3 had the full settings. A potential also chose some of the relaxations' steps, but every structure here ends on DFT's own forces (at most 0.06 eV/Å, or 0.08 in the other relaxed methods).", "definitions": "A cluster is heaped if an atom sits on top of others, or stands over 1.2 Å above one and clearly further from the slab, so an upright one counts. Any other is called flat, and can be tilted, puckered or even three-dimensional. Either may be a saddle. One under which a bond of the slab has parted counts apart, as reacted. Reactions, alloying and defects weren't searched for. But for their difference, the energies are of the lower of flat and heaped, and a positive binding is a gain.", "known_errors": "This method missed our own marks against measurements. In r²SCAN+rVV10, dimers' binding on metals had a median error of 47% (0.09 eV; always guessing the measured median gives 34%), too strong in 6 of 14, with the right sign in 10 of 11 changes over 0.1 eV. Lone atoms' binding, nearly all on metals, had a median error of 26% (0.53 eV; always guessing the measured median gives 15%), too strong in 21 of 26, with the right sign in 48 of 62 changes over 0.1 eV. Whether the flat cluster of six is the lower gave the observed wetting in 50 of 59 pairs, and wrongly said 'wets' in 9 and 'does not wet' in 0, while guessing that metals alone are wetted gets 50. No nitride, silica or passivated face was among these. A search of twice the effort from another seed, on 25 random pairs of this sort, ended over 0.1 eV lower for 8 of 129 structures and as much higher for 1 (by at most 1.2 eV, or 11% of that one's binding against free atoms). It found 6 forms that the first hadn't, and missed 3. With a denser mesh (and a metal one layer thicker) or a wider sheet, the binding per atom of 12 clusters of four against free atoms moved by at most 0.09 eV (2%). Heaped less flat moved by at most 0.11 eV (10% of its mean size), but for one case whose new search missed the lowest heap, by 2.0 eV.", "doubts": ["Some of these results are doubtful; see the notes after them."], "energies_eV": {"heaped less flat, for the whole cluster (positive if flat is lower)": {"r²SCAN+rVV10": 0.98, "RPBE": 0.82, "PBEsol": 1.18}, "binding per atom, against lone adatoms": {"r²SCAN+rVV10": 1.2, "RPBE": 1.08, "PBEsol": 1.22}, "binding of the last atom, against a lone adatom": {"r²SCAN+rVV10": 2.05, "RPBE": 1.93, "PBEsol": 2.19}, "energy per atom over the bulk metal": {"r²SCAN+rVV10": 1.31, "RPBE": 1.07, "PBEsol": 1.21}, "binding per atom, against free atoms": {"r²SCAN+rVV10": 6.27, "RPBE": 5.46, "PBEsol": 7.17}, "binding against two clusters, of 4 and 2 atoms": {"r²SCAN+rVV10": 2.36, "PBEsol": 2.52}, "binding against two clusters, of 3 and 3 atoms": {"r²SCAN+rVV10": 1.93, "RPBE": 1.67, "PBEsol": 2.3}}, "agreement_on_the_sign": {"heaped less flat, for the whole cluster (positive if flat is lower)": "all 3 methods agree", "binding per atom, against lone adatoms": "all 3 methods agree"}, "structures_in_r²SCAN+rVV10": {"surface_cell_ang": [[11.02, 0.0], [0.0, 11.02]], "flat": {"shape": "planar", "raised_atoms": 0, "distances_between_neighbours_ang": [2.47, 2.47, 2.5, 2.5, 2.5, 2.5, 2.53], "each_atom's_nearest_in_the_slab_ang": ["C 1.96", "C 1.96", "C 1.95", "C 1.95", "C 1.95", "C 1.95"], "heights_over_the_clean_slab's_highest_atom_but_H_ang": [1.84, 1.84, 1.9, 1.9, 1.9, 1.9], "largest_move_of_a_slab_atom_but_H_ang": 0.11, "bader_charge_e": -1.01, "atoms'_Hirshfeld_moments_muB": [0.0, 0.0, 0.0, 0.0, 0.0, 0.0], "moment_of_the_cell_muB": 0.0, "work_function_eV": 4.84, "binding_within_the_cluster_lifted_off_and_frozen_eV": 21.27, "binding_of_that_frozen_cluster_to_the_slab_eV": 16.34, "distance_to_its_periodic_image_ang": 5.5, "atoms_from_its_middle_ang": ["Ir -0.70 -1.05 -0.04", "Ir 0.70 1.05 -0.04", "Ir -1.40 2.41 0.02", "Ir -2.76 0.36 0.02", "Ir 1.40 -2.41 0.02", "Ir 2.76 -0.36 0.02"], "nearest_slab_atoms_ang": ["C 3.43 -0.41 -1.81", "C -3.43 0.41 -1.81", "C 1.70 -2.99 -1.82", "C -1.70 2.99 -1.82", "C 0.87 1.30 -1.97", "C -0.87 -1.30 -1.97", "Ti -1.26 0.84 -2.04", "Ti 1.26 -0.84 -2.04", "Ti -0.48 -3.46 -1.98", "Ti 0.48 3.46 -1.98", "Ti 3.02 1.79 -1.98", "Ti -3.02 -1.79 -1.98", "Ti 3.88 -2.60 -1.97", "Ti -3.88 2.60 -1.97", "Ti 5.51 0.00 -1.93"]}, "heaped": {"shape": "three-dimensional", "raised_atoms": 1, "distances_between_neighbours_ang": [2.43, 2.43, 2.45, 2.5, 2.53, 2.54, 2.54, 2.62], "each_atom's_nearest_in_the_slab_ang": ["C 1.94", "C 1.97", "C 1.92", "C 1.91", "Ti 3.29", "C 1.92"], "heights_over_the_clean_slab's_highest_atom_but_H_ang": [1.86, 1.88, 1.86, 1.83, 3.21, 1.8], "largest_move_of_a_slab_atom_but_H_ang": 0.12, "bader_charge_e": -1.02, "atoms'_Hirshfeld_moments_muB": [0.1, 0.2, 0.3, 0.2, 0.3, 0.1], "moment_of_the_cell_muB": 1.4, "work_function_eV": 4.66, "binding_within_the_cluster_lifted_off_and_frozen_eV": 21.12, "binding_of_that_frozen_cluster_to_the_slab_eV": 15.51, "distance_to_its_periodic_image_ang": 6.5, "atoms_from_its_middle_ang": ["Ir -0.84 -1.20 -0.22", "Ir 0.45 0.99 -0.19", "Ir 2.51 -0.44 -0.21", "Ir 1.18 -2.59 -0.24", "Ir -1.68 0.63 1.14", "Ir -1.61 2.60 -0.27"], "nearest_slab_atoms_ang": ["C 1.31 -3.01 -2.09", "C -2.15 2.98 -2.07", "C 3.03 -0.43 -2.06", "C -1.30 -1.32 -2.10", "C 0.51 1.27 -2.14", "Ti -1.77 0.81 -2.14", "Ti 0.87 -0.85 -2.24", "Ti 0.08 3.43 -2.14", "Ti 2.63 1.78 -2.17", "Ti -0.90 -3.49 -2.17", "Ti 3.49 -2.61 -2.19", "Ti 1.74 -5.13 -2.17", "Ti -2.55 5.09 -2.17", "Ti -3.42 -1.75 -2.16", "Ti -4.27 2.54 -2.18", "Ti 5.15 0.00 -2.17"]}}, "lone_adatom": {"binding_against_the_free_atom_eV": {"r²SCAN+rVV10": 5.07, "RPBE": 4.39, "PBEsol": 5.95}, "in_r²SCAN+rVV10": {"each_atom's_nearest_in_the_slab_ang": ["C 2.03, C 2.03"], "heights_over_the_clean_slab's_highest_atom_but_H_ang": [1.57], "largest_move_of_a_slab_atom_but_H_ang": 0.22, "bader_charge_e": -0.14, "atoms'_Hirshfeld_moments_muB": [0.0], "moment_of_the_cell_muB": 0.0, "work_function_eV": 4.25}}, "free_atom's_unpaired_electrons": {"r²SCAN+rVV10": 3.0, "RPBE": 3.0, "PBEsol": 3.0}, "bulk_metal_cohesive_energy_eV": {"r²SCAN+rVV10": 7.58, "RPBE": 6.53, "PBEsol": 8.38}, "clean_slab_in_r²SCAN+rVV10": {"work_function_eV": 4.5}, "other_runs": "Those of the lone adatom, the clean slab and the other references are in this pair's record of two atoms, and each smaller cluster's in its own.", "notes_on_the_results": {"doubts": ["With 5 and 6 Ir a learned potential gave a lower structure that came too near its periodic image, such as an endless chain, so a larger cell may hold a lower and longer shape.", "With 5 Ir a reacted structure lies lower in r²SCAN+rVV10, so the intact ones that the energies use are only metastable."]}, "run_times": ["relaxations with a learned potential, and not DFT, 5 runs (110 atoms): 1 to 31 s each on one shared H100.", "search for a cluster's structures on the learned potential PET-MAD-S v1.6.0 (110 atoms): 592 s on 8 vCPUs (AMD EPYC).", "search for a cluster's structures on the learned potential PET-OMat-S v1.0.0 (110 atoms): 670 s on 8 vCPUs (AMD EPYC).", "r²SCAN+rVV10 points of a first look at a cluster, in the DFT code, 8 runs (110 atoms): 121 to 238 s each on 16 vCPUs (AMD EPYC, Intel Xeon).", "r²SCAN+rVV10 points of a first look at a cluster (first steps chosen on PET-MAD-S v1.6.0, corrected to them), in the DFT code, 6 runs (110 atoms): 125 to 390 s each on 16 vCPUs (AMD EPYC, Intel Xeon).", "r²SCAN+rVV10 points of a first look at a cluster (first steps chosen on PET-OMat-S v1.0.0, corrected to them), in the DFT code, 4 runs (110 atoms): 135 to 403 s each on 16 vCPUs (AMD EPYC, Intel Xeon).", "r²SCAN+rVV10 points that relax a cluster (first steps chosen on PET-MAD-S v1.6.0, corrected to them), in the DFT code (110 atoms): 274 s on 16 vCPUs (AMD EPYC).", "r²SCAN+rVV10 points that relax a cluster, with the search for lower states (first steps chosen on PET-OMat-S v1.0.0, corrected to them), in the DFT code (110 atoms): 525 s on 32 vCPUs (AMD EPYC).", "r²SCAN+rVV10 points that relax a cluster, with the search for lower states (first steps chosen on PET-MAD-S v1.6.0, corrected to them), in the DFT code (110 atoms): 916 s on 32 vCPUs (AMD EPYC).", "r²SCAN+rVV10 points that relax a cluster, with the search for lower states, in the DFT code (110 atoms): 1,724 s on 32 vCPUs (AMD EPYC).", "RPBE points that relax a cluster, with the search for lower states (first steps chosen on PET-OMat-S v1.0.0, corrected to them), in the DFT code (110 atoms): 167 s on 32 vCPUs (AMD EPYC).", "PBEsol points that relax a cluster, with the search for lower states (first steps chosen on PET-OMat-S v1.0.0, corrected to them), in the DFT code (110 atoms): 167 s on 32 vCPUs (AMD EPYC).", "r²SCAN+rVV10 single points of a cluster lifted off its slab, with the search for lower states, in the DFT code, 2 runs (6 atoms): 1,138 to 1,342 s each on 8 vCPUs (Intel Xeon).", "RPBE points that relax a cluster, with the search for lower states (first steps chosen on PET-MAD-S v1.6.0, corrected to them), in the DFT code (110 atoms): 297 s on 32 vCPUs (AMD EPYC).", "PBEsol points that relax a cluster, with the search for lower states (first steps chosen on PET-MAD-S v1.6.0, corrected to them), in the DFT code (110 atoms): 595 s on 32 vCPUs (Intel Xeon)."]}